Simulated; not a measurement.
{"series": "Local modes of C_Si–Mg_Si(0) across hosts", "what_changes": "the host", "about": "These values are gathered from the members' own records, and the series may have further members that aren't given here. A pair of members is compared in the methods that have both. The methods disagree on it if two put it in opposite orders, each by more than any stated margin, and it's otherwise too close to tell if one is within that margin. Signs are counted likewise. A percentage is null where the mean size is within the margin. Agreement between methods doesn't show that they're right.", "quantities": [{"quantity": "the harmonic wavenumber of the highest local vibrational mode of the defect's light atoms and their neighbours, in cm⁻¹", "methods_and_checks": ["Plane-wave PAW DFT in VASP, by finite displacements, in cells of 64 to 224 sites. Each method relaxes the defect itself, on one fixed lattice. A mode counts as local only outside the host's phonon bands, so a defect with none may still vibrate faster than one whose mode lies in a gap between them. Another method's value is for the mode that is highest in r²SCAN, though it may not be that method's own highest. It's r²SCAN's value times their ratio, which may be from a smaller cell or fewer k-points. A small v is a vacancy. For modes of heavier atoms, r²SCAN passed a check against 45 measured lines in semiconductors, with none in an oxide. It found no mode for one. Its harmonic values of the rest were 2.0% off on average and 9% at worst, and its changes between defects in one host were 8% off, with the right sign in 269 of the 270 that were over 3%. HSE06 was about 2% off, and PBEsol and RPBE 3 to 4% too low."], "members": [{"member": "4H-SiC", "note": "In r²SCAN it lies 28% above the host's phonon bands. The light atom with the largest share is C (53%), which is nearest to C at 1.42 Å and C at 1.56 Å. Its spin is undecided.", "r²SCAN": 1228.0, "HSE06": 1272.0, "PBEsol": 1219.0, "RPBE": 1216.0}, {"member": "β-Si₃N₄", "note": "In r²SCAN it lies 30% above the host's phonon bands. The light atom with the largest share is C (59%), which is nearest to N at 1.32 Å and N at 1.40 Å.", "r²SCAN": 1452.0, "HSE06": 1480.0, "PBEsol": 1458.0, "RPBE": 1451.0}], "agreement": {"margin": 10.0, "all methods": {"on_each_member's_sign": {"agree": 2, "disagree": 0}, "on_each_pair's_order": {"agree": 1, "disagree": 0}}, "HSE06 against r²SCAN": {"on_each_member's_sign": {"agree": 2, "disagree": 0}, "on_each_pair's_order": {"agree": 1, "disagree": 0}, "mean_difference": 36.0, "mean_absolute_difference_as_percent_of_the_mean_size": 2.7, "mean_absolute_difference_in_changes_between_members_as_percent_of_their_mean_size": 7.1}, "PBEsol against r²SCAN": {"on_each_member's_sign": {"agree": 2, "disagree": 0}, "on_each_pair's_order": {"agree": 1, "disagree": 0}, "mean_difference": -1.5, "mean_absolute_difference_as_percent_of_the_mean_size": 0.6, "mean_absolute_difference_in_changes_between_members_as_percent_of_their_mean_size": 6.7}, "RPBE against r²SCAN": {"on_each_member's_sign": {"agree": 2, "disagree": 0}, "on_each_pair's_order": {"agree": 1, "disagree": 0}, "mean_difference": -6.5, "mean_absolute_difference_as_percent_of_the_mean_size": 0.5, "mean_absolute_difference_in_changes_between_members_as_percent_of_their_mean_size": 4.9}}}]}